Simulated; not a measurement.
{"formula": "Nb2Ni2Sn", "space_group": "P4_2/mnm", "property": "orbital make-up of the electronic states", "method": {"name": "r²SCAN, with Löwdin's projections of the states", "program": "our DFT code", "known_error": "In our tests on 61 crystals, our DFT code and VASP agreed within 0.05 eV on a centre and 1 point on a share nine times in ten, but another choice of orbitals often changes a share by 10 to 60% of itself, and typically moves a centre by 0.1 eV, or by 0.3 for an early metal's d and 0.7 for a metal's p."}, "notes": ["Our DFT code projects the states on free atoms' orbitals, made orthogonal by Löwdin's method, and our own script averages over energy, so counts and shares are approximate.", "A shell's centre is the mean energy of the middle 80% of its filled states, over all its element's atoms, and its marks are the means around their 10% and 90% points. Its count includes its share of the bonds, so a formally empty shell has one too.", "Energies are from the Fermi level, and states are counted down to −12 eV, or −17 for Nb 4d, Sn 5s and Sn 5p. A shell may have gaps between its marks, so its centre is a mean and needn't be a level. Weight in a distant band can pull a mark far out, and the centre too.", "Densities of states are of both spins, and are converged to about 5%, except beside narrow peaks and in dips. Those at the Fermi level are averaged over about 0.1 eV, so beside a steep edge they take in its tail.", "The rest of the states lies in shells that aren't named, such as most elements' outer s, or in no orbital, as between the atoms. Most metals' empty p shells aren't projected on, so their neighbours' counts and shares take in part of that weight.", "These states are calculated without spin–orbit coupling, which would split Sn 5p."], "caution": "The crystal's structure or ground state is in some doubt; see the notes after the results.", "values": {"filled_shells": {"Nb 4d": {"electrons_per_atom": 4.4, "centre_eV": -2.72, "lower_mark_eV": -5.3, "upper_mark_eV": -0.6}, "Ni 3d": {"electrons_per_atom": 8.8, "centre_eV": -2.59, "lower_mark_eV": -4.0, "upper_mark_eV": -1.3}, "Sn 5s": {"electrons_per_atom": 1.3, "centre_eV": -8.78, "lower_mark_eV": -10.3, "upper_mark_eV": -4.1}, "Sn 5p": {"electrons_per_atom": 2.9, "centre_eV": -4.05, "lower_mark_eV": -6.5, "upper_mark_eV": -1.3}}, "states_at_the_fermi_level_per_eV_per_atom": 0.76, "mean_states_per_eV_per_atom_in_ranges_from_the_fermi_level": {"−1.5 to 0 eV": 0.74, "−0.3 to 0 eV": 0.66, "0 to 0.3 eV": 0.71, "0 to 1.5 eV": 0.84}, "shares_at_the_fermi_level_percent": {"Nb 4d": 59, "Ni 3d": 29, "Sn 5p": 4, "Sn 5s": 1, "the rest": 7}, "states_at_the_fermi_level_per_eV_per_atom_of_its_element": {"Nb 4d": 1.13, "Ni 3d": 0.55, "Sn 5s": 0.031, "Sn 5p": 0.16}}, "structure": {"cell": {"a": 6.842, "c": 6.54}, "sites": [["Nb", "4f", 0.1413, 0.1413, 0], ["Nb", "4g", 0.3032, 0.6968, 0], ["Ni", "8j", 0.3739, 0.3739, 0.1937], ["Sn", "4d", 0, 0.5, 0.25]], "relaxed_in": "r²SCAN", "starting_structure": "a guess, made by putting other elements into another crystal's structure, and relaxing or resizing it with learned potentials"}, "ground_state": {"method": "r²SCAN", "program": "our DFT code", "energy_above_hull_meV_per_atom": 17, "magnetic_order": "ferromagnetic", "kind_of_order_is_decided_in_this_method": false}, "notes_on_the_results": {"notes": ["Within 1.5 eV of the Fermi level the density of states, per eV and atom and averaged over about 0.1 eV, is highest (1.18) at the lower end of that range. Within 1.5 eV of the Fermi level it is lowest (0.40) at −0.50 eV.", "The remaining notes are on the crystal's structure and ground state.", "The magnetic order is undecided, since the lowest states are too close to rank with confidence. DFT often gives a metal weak moments that the real one lacks, so this one's may not be real."]}, "run_times": {"this_property": ["Our DFT code, r²SCAN single point with density of states (20 atoms, 150 k-points, 10×10×10 k-mesh for the density of states, spin-polarised): 98 s on 16 vCPUs (AMD EPYC)."]}}